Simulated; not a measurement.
{"material": "Free-standing 2D layers of AgInP₂Se₆", "method": "Plane-wave PAW r²SCAN+rVV10 in VASP.", "aim": "The response of its polar form to added carriers.", "no_result": "The layer has no stable polar form with a known path of reversal.", "run_times": ["r²SCAN+rVV10 relaxation in VASP, 2 runs (10 atoms): 453 to 1,775 s each on 16 vCPUs (AMD EPYC).", "r²SCAN+rVV10 relaxation in VASP (10 atoms): 162 s on 8 vCPUs (AMD EPYC).", "PBEsol relaxation in VASP (10 atoms): 1,349 s on 8 vCPUs (AMD EPYC).", "LDA relaxation in VASP (10 atoms): 1,078 s on 8 vCPUs (AMD EPYC)."]}